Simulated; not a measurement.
{"material": "P2₁3 CoSi(100) on Fm-3m PbS(100)", "family": "metals on semiconductors and insulators", "design": {"substrate": "PbS", "film": "CoSi", "fit": 1}, "method": "One abrupt interface between two stoichiometric slabs in vacuum, at 0 K, with the film strained to the substrate. Indices are on the axes of each space group's standard setting. Each crystal was relaxed beforehand in r²SCAN+rVV10 in VASP. The learned potential PET-MAD ranked its faces and endings, and with D3 chose the arrangement, and but for magnetic metals and some other magnets set the film's thinning and inner displacements and each slab's far face, which DFT holds as they are. r²SCAN+rVV10 in our DFT code (PAW, 480 eV, dipole correction) relaxed up to 6 Å on each side of the interface, and the same atoms of each slab alone, for up to three pairs of endings. The values are those of the pair with the highest work of separation less the cost of its two cuts, which is the potential's less what the bare slabs gain in DFT. Band edges are those of the unstrained bulk crystals in HSE06, plus any spin–orbit shift, lined up by the atoms' potentials in each slab's middle, and followed to the interface along any field there. The spin–orbit shifts of PbS are HSE06's own, on that build. They're how far the whole zone's edges move, against the mean potential, when the coupling is turned on.", "check_against_measurements": {"summary": "The barriers were compared with published measurements on 249 pairs, whatever face was measured and with a pair's two barriers related by its measured gap, and were 0.45 eV off for electrons and 0.53 for holes (root mean square), with the largest misses on wide gaps. Their differences between two substrates under one metal beat predicting none, though for electrons only narrowly without the gaps of over 5 eV, but those between two metals on one substrate didn't: they were 0.44 eV off against 0.38, though 70% of those measured at 0.2 eV or more had the right sign. The works were compared with those of 62 pairs, mostly from liquid drops on ceramics or glass and then raised by 28% (the median by which the solid metals' calculated surface energies exceed their liquids' measured surface tensions), and were 0.76 J/m² too high on average, most of all on nitrides, SiC and diamond, and their differences were worse than predicting none (1.04 against 0.54 J/m²). The dipole is unchecked. Where two metals' barriers were calculated to differ by 0.65 eV or more, the measured difference was typically a third of that, so a ranking of metals is the calculation's, and may not hold in real contacts. The 25 electron barriers that were calculated at 0.6 eV or less, with 1.5 eV or more for holes, were 0.5 eV too low on average. About a fifth of the library was added after this comparison: most of its magnets, ordered alloys and semimetals, every crystal of over 24 atoms, and those with Pr, Nd or a noble gas. Eleven electron barriers with those metals, seven of them Cr's, were then 0.77 eV off, or 0.43 without Cr on BN, which was 2.2 eV too low. Three more were stopped unfinished.", "properties": {"electron barrier": {"bar": "missed, with an error in a change of substrate of 0.63 eV, against a bar of 0.40 and 1.31 for predicting no change", "least_change_taken_as_resolved": "0.65 eV"}, "hole barrier": {"bar": "missed, with an error in a change of substrate of 0.80 eV, against a bar of 0.40 and 1.71 for predicting no change", "least_change_taken_as_resolved": "0.8 eV"}}, "failed": {"a barrier's change between two metals on one substrate": "an error of 0.44 eV, against a bar of 0.40 and 0.38 for predicting no change", "work of separation": "an error in a change of 1.04 J/m², against a bar of 0.45 and 0.54 for predicting no change"}}, "known_limit": "Against measurements of liquid metals on crystals with a gap, this method's works of separation did worse than predicting no change. They are those of ideal, clean faces, and can be many times the measured ones, above all on diamond, SiC and nitrides. Our DFT code often warns that a k-mesh, which is shifted off Γ, lacks the crystal's symmetry. For 107 bulk crystals with that warning, the HSE06 gaps were within 0.1 eV of VASP's. Its effect on the slabs is untested.", "warnings": ["Nothing tests how far the two crystals would react in time, or whether this interface could be grown. Other faces, endings or oxygen contents can give very different values."], "caution": "Some of these results are doubtful; see the notes after them.", "substrate": {"formula": "PbS", "space_group": "Fm-3m", "lattice_lengths_A": [5.944, 5.944, 5.944], "face": "(100)", "cells_in_the_ending": 1, "outer_planes_before_relaxing": "PbS, PbS at 3.0 Å", "on_the_relaxed_bare_face": "each element's outermost atom lies at a depth of 0.0 Å for Pb and 0.0 Å for S", "hse06_gap_eV": 0.3, "r2scan_rvv10_gap_without_spin_orbit_coupling_eV": 0.59, "spin_orbit_coupling_included": true, "bare_ionisation_energy_eV": 4.4, "bare_electron_affinity_eV": 4.1}, "film": {"formula": "CoSi", "space_group": "P2_13", "lattice_lengths_A": [4.376, 4.376, 4.376], "face": "(100)", "cells_in_the_ending": 1, "outer_planes_before_relaxing": "CoSi, CoSi at 0.9 Å, CoSi at 2.2 Å", "on_the_relaxed_bare_face": "each element's outermost atom lies at a depth of 0.0 Å for Si and 0.0 Å for Co", "note": "The lattice lengths are the unstrained crystal's, and the bare levels the strained film's.", "bare_work_function_eV": 4.63}, "fit": "1 cell of CoSi(100) on 1 of PbS(100), with [001] along [011], in 17.7 Å² and 40 atoms; the film is strained by −3.9% and −3.9% in the plane and +3.8% along its normal", "values": {"electron_barrier_eV": null, "hole_barrier_eV": null, "work_of_separation_J_per_m2": 1.45, "shortest_distance_across_A": 2.3, "interface_dipole_eV": null}, "standard_errors": {"electron_barrier_eV": null, "hole_barrier_eV": null, "interface_dipole_eV": null}, "definitions": {"electron_barrier_eV": "The substrate's conduction edge less the Fermi level.", "hole_barrier_eV": "The Fermi level less the substrate's valence edge.", "work_of_separation_J_per_m2": "The energy to part the interface into two relaxed slabs, with the film still strained.", "shortest_distance_across_A": "The shortest distance between an atom of the substrate and one of the film.", "interface_dipole_eV": "How far joining raises the film's levels against the substrate's, from where a common vacuum level puts them.", "standard_errors": "Rough allowances for tied endings, a field in a slab, charge in r²SCAN's bands or a semimetal's gap on the k-mesh. They aren't statistical, and leave out the method's own error."}, "search": ["the learned potential PET-MAD, with D3's dispersion, relaxed 32 placings, and has a work of separation of 1.56 J/m² for this one", "PbS ends, before relaxing and in one cell of its face, in PbS, PbS at 3.0 Å", "CoSi ends, before relaxing and in one cell of its face, in CoSi, CoSi at 0.9 Å, CoSi at 2.2 Å", "CoSi is chiral, and the search may have laid it in either hand"], "other_endings": [], "bonding": "shortest distance across 2.30 Å (Co–S, the film's atom first); contacts within 1.17 times their covalent radii and 0.7 Å of both atoms' shortest: Co–S 5.7 per nm² at 2.30 Å, Co–Pb 5.7 per nm² at 2.84 Å", "structure": {"cell_A": [[4.203, 0.0, 0.0], [0.0, 4.203, 0.0], [0.0, 0.0, 50.4]], "symbols": "Pb S Pb S Pb S Pb S Pb S Pb S Pb S Pb S Co Si Si Co Co Si Si Co Co Si Si Co Co Si Si Co Co Si Si Co Co Si Si Co", "substrate_atoms": 16, "positions_from_the_learned_potential_A": [[2.11, 2.1, 7.61], [0.01, 0.01, 7.65], [0.0, 4.2, 10.43], [2.11, 2.1, 10.38], [2.1, 2.1, 13.54], [0.0, 0.0, 13.54], [0.0, 0.0, 16.51], [2.1, 2.1, 16.51], [2.1, 2.1, 19.48], [0.0, 0.0, 19.48], [0.0, 0.0, 22.45], [2.1, 2.1, 22.45], [2.07, 2.07, 25.35], [0.05, 0.01, 25.32], [0.01, 3.93, 28.51], [1.96, 1.82, 28.56], [3.52, 1.66, 42.72], [0.13, 3.76, 42.79], [1.41, 1.71, 42.06], [2.25, 3.78, 41.82], [0.19, 0.44, 40.53], [3.55, 2.49, 40.55], [2.26, 0.41, 39.69], [1.41, 2.54, 39.62], [3.51, 1.68, 38.33], [0.16, 3.82, 38.28], [1.44, 1.72, 37.45], [2.29, 3.77, 37.39], [0.2, 0.44, 36.07], [3.55, 2.5, 36.02], [2.27, 0.4, 35.19], [1.42, 2.54, 35.14], [3.52, 1.67, 33.84], [0.16, 3.81, 33.78], [1.45, 1.72, 32.93], [2.3, 3.77, 32.9], [0.18, 0.46, 31.61], [3.57, 2.53, 31.46], [2.27, 0.5, 30.74], [1.46, 2.62, 30.64]], "relaxed_positions_A": [[2.11, 2.1, 7.61], [0.01, 0.01, 7.65], [0.0, 4.2, 10.43], [2.11, 2.1, 10.38], [2.1, 2.1, 13.54], [0.0, 0.0, 13.54], [0.0, 0.0, 16.51], [2.1, 2.1, 16.51], [2.1, 2.1, 19.48], [0.0, 0.0, 19.48], [0.0, 0.0, 22.45], [2.1, 2.1, 22.45], [2.08, 2.06, 25.34], [0.02, 0.05, 25.31], [0.05, 3.88, 28.5], [2.03, 1.79, 28.55], [3.52, 1.65, 42.76], [0.12, 3.75, 42.83], [1.41, 1.7, 42.1], [2.25, 3.77, 41.86], [0.19, 0.43, 40.57], [3.54, 2.48, 40.59], [2.26, 0.4, 39.73], [1.4, 2.54, 39.66], [3.5, 1.67, 38.37], [0.15, 3.81, 38.32], [1.43, 1.71, 37.49], [2.29, 3.77, 37.43], [0.19, 0.43, 36.11], [3.54, 2.49, 36.06], [2.26, 0.39, 35.22], [1.41, 2.53, 35.16], [3.51, 1.67, 33.84], [0.15, 3.81, 33.8], [1.44, 1.72, 32.95], [2.28, 3.77, 32.88], [0.19, 0.46, 31.58], [3.58, 2.52, 31.47], [2.28, 0.51, 30.72], [1.48, 2.63, 30.61]], "largest_force_eV_per_A": 0.016}, "notes_on_the_results": {"warnings": ["Spin–orbit coupling may close or invert PbS's gap, so its edges may be out by a few tenths of an eV.", "The Fermi level has reached r²SCAN's own conduction band, whose carriers hold it back, so the barriers are less sure. The edges are read just behind the relaxed atoms.", "The comparison with measurements had no search of the whole zone, and took every spin–orbit shift from r²SCAN, so it doesn't test how the edges of PbS are found here."], "why_null": "Values of electron_barrier_eV, hole_barrier_eV and interface_dipole_eV that aren't known to be sound are left out."}, "run_times": ["structure search with the learned potential PET-MAD and D3 (40 atoms): 123 s on 16 vCPUs (AMD EPYC).", "r²SCAN+rVV10 potentials and edges of a bulk crystal in our DFT code (2 atoms): 5 s on 16 vCPUs (AMD EPYC).", "HSE06 band edges of a bulk crystal in our DFT code (2 atoms): 8 s on 16 vCPUs (AMD EPYC).", "r²SCAN+rVV10 relaxation of a slab in our DFT code, 3 runs (16 to 40 atoms): 15 to 107 s each on 16 vCPUs (AMD EPYC).", "r²SCAN+rVV10 single point of a slab in our DFT code, 3 runs (16 to 40 atoms): 12 to 65 s each on 16 vCPUs (AMD EPYC).", "HSE06 band edges of PbS, at listed points and over the zone, in our DFT code (2 atoms): 9 s on 16 vCPUs (AMD EPYC).", "HSE06 band edges of PbS over the zone, without and with spin–orbit coupling, each started from r²SCAN, in our DFT code (2 atoms): 54 s on 16 vCPUs (Intel Xeon)."]}